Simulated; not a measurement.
{"material": "R3m BaTiO₃(11-20) on Fm-3m SrS(100)", "family": "junctions of semiconductors and insulators", "design": {"substrate": "SrS", "film": "BaTiO3 R3m", "fit": 1}, "method": "One abrupt interface between two stoichiometric slabs in vacuum, at 0 K, with the film strained to the substrate. Indices are on the axes of each space group's standard setting. Each crystal was relaxed beforehand in r²SCAN+rVV10 in VASP. The learned potential PET-MAD ranked its faces and endings, and with D3 chose the arrangement, and but for magnetic metals and some other magnets set the film's thinning and inner displacements and each slab's far face, which DFT holds as they are. r²SCAN+rVV10 in our DFT code (PAW, 480 eV, dipole correction) relaxed up to 6 Å on each side of the interface, and the same atoms of each slab alone, for up to three pairs of endings. The values are those of the pair with the highest work of separation less the cost of its two cuts, which is the potential's less what the bare slabs gain in DFT. Band edges are those of the unstrained bulk crystals in HSE06, plus any spin–orbit shift from r²SCAN in VASP, lined up by the atoms' potentials in each slab's middle, and followed to the interface along any field there.", "check_against_measurements": {"summary": "The valence offsets were compared with published measurements on 103 pairs, whatever face was measured, and the conduction offsets on 40, many of them derived from measured gaps. They were 0.91 and 0.93 eV off (root mean square). Half of the valence offsets were within 0.38 eV, but 19 missed by over 1 eV, and the worst by 3.9 eV. Sorted afterwards, those with a face that is said to be made neutral by a partly filled plane, or with a warning of a field, did no better than predicting no change, and those with a gap of over 6 eV were about 1.2 eV off. The work and the dipole are unchecked. About a fifth of the library was added after this comparison: most of its magnets, ordered alloys and semimetals, every crystal of over 24 atoms, and those with Pr, Nd or a noble gas.", "properties": {"valence offset": {"bar": "missed, with a mean error in a change of 0.92 eV, against a bar of 0.35 and 1.76 for predicting no change", "least_change_taken_as_resolved": "0.95 eV"}, "conduction offset": {"bar": "missed, with a mean error in a change of 0.70 eV, against a bar of 0.35 and 1.42 for predicting no change", "least_change_taken_as_resolved": "0.95 eV"}}}, "known_limit": "Our DFT code often warns that a k-mesh, which is shifted off Γ, lacks the crystal's symmetry. For 107 bulk crystals with that warning, the HSE06 gaps were within 0.1 eV of VASP's. Its effect on the slabs is untested.", "warnings": ["Nothing tests how far the two crystals would react in time, or whether this interface could be grown. Other faces, endings or oxygen contents can give very different values."], "caution": "Some of these results are doubtful; see the notes after them.", "substrate": {"formula": "SrS", "space_group": "Fm-3m", "lattice_lengths_A": [6.025, 6.025, 6.025], "face": "(100)", "cells_in_the_ending": 1, "outer_planes_before_relaxing": "SrS, SrS at 3.0 Å", "on_the_relaxed_bare_face": "each element's outermost atom lies at a depth of 0.0 Å for S and 0.1 Å for Sr", "hse06_gap_eV": 3.42, "r2scan_rvv10_gap_without_spin_orbit_coupling_eV": 2.86, "spin_orbit_coupling_included": true, "bare_ionisation_energy_eV": 5.22, "bare_electron_affinity_eV": 1.8}, "film": {"formula": "BaTiO3", "space_group": "R3m", "lattice_lengths_A": [5.654, 5.654, 6.944], "face": "(11-20)", "cells_in_the_ending": 1, "outer_planes_before_relaxing": "O, BaTiO at 1.4 Å, O₂ at 2.8 Å (the cut goes through a plane of O₂, and leaves it partly filled, with O)", "on_the_relaxed_bare_face": "each element's outermost atom lies at a depth of 0.0 Å for O, 1.1 Å for Ba and 1.2 Å for Ti", "note": "The lattice lengths are the unstrained crystal's, and the bare levels the strained film's.", "hse06_gap_eV": 3.67, "r2scan_rvv10_gap_without_spin_orbit_coupling_eV": 2.6, "spin_orbit_coupling_included": true, "bare_ionisation_energy_eV": 7.17, "bare_electron_affinity_eV": 3.51}, "fit": "5 cells of BaTiO₃(11-20) on 6 of SrS(100), with [1-100] along [01-3], in 108.9 Å² and 247 atoms; the film is strained by +0.9% and −4.8% in the plane and +2.2% along its normal", "values": {"valence_offset_eV": -1.49, "conduction_offset_eV": -1.24, "work_of_separation_J_per_m2": 0.53, "shortest_distance_across_A": 2.46, "interface_dipole_eV": 0.47, "alignment": "staggered (type II), with the lower conduction edge in BaTiO₃ and the higher valence edge in SrS"}, "standard_errors": {}, "definitions": {"valence_offset_eV": "The film's valence edge less the substrate's.", "conduction_offset_eV": "The film's conduction edge less the substrate's.", "work_of_separation_J_per_m2": "The energy to part the interface into two relaxed slabs, with the film still strained.", "shortest_distance_across_A": "The shortest distance between an atom of the substrate and one of the film.", "interface_dipole_eV": "How far joining raises the film's levels against the substrate's, from where a common vacuum level puts them."}, "search": ["the learned potential PET-MAD, with D3's dispersion, relaxed 32 placings, and has a work of separation of 0.58 J/m² for this one", "SrS ends, before relaxing and in one cell of its face, in SrS, SrS at 3.0 Å", "BaTiO₃ ends, before relaxing and in one cell of its face, in O, BaTiO at 1.4 Å, O₂ at 2.8 Å (the cut goes through a plane of O₂, and leaves it partly filled, with O)"], "other_endings": [], "bonding": "shortest distance across 2.46 Å (O–Sr, the film's atom first); contacts within 1.17 times their covalent radii and 0.7 Å of both atoms' shortest: O–Sr 3.7 per nm² at 2.46–2.59 Å, Ba–S 2.8 per nm² at 3.35–3.71 Å, Ba–Sr 1.8 per nm² at 3.83–3.94 Å", "structure": {"cell_A": [[4.26, 8.521, 0.0], [-8.521, 8.521, 0.0], [0.0, 0.0, 50.4]], "symbols": "Sr S Sr S Sr S Sr S Sr S Sr S Sr S Sr S Sr S Sr S Sr S Sr S Sr S Sr S Sr S Sr S Sr S Sr S Sr S Sr S Sr S Sr S Sr S Sr S Sr S Sr S Sr S Sr S Sr S Sr S Sr S Sr S Sr S Sr S Sr S Sr S O Ba Ti O O O Ba Ti O O O Ba Ti O O O Ba Ti O O O Ba Ti O O O Ba Ti O O O Ba Ti O O O Ba Ti O O O Ba Ti O O O Ba Ti O O O Ba Ti O O O Ba Ti O O O Ba Ti O O O Ba Ti O O O Ba Ti O O O Ba Ti O O O Ba Ti O O O Ba Ti O O O Ba Ti O O O Ba Ti O O O Ba Ti O O O Ba Ti O O O Ba Ti O O O Ba Ti O O O Ba Ti O O O Ba Ti O O O Ba Ti O O O Ba Ti O O O Ba Ti O O O Ba Ti O O O Ba Ti O O O Ba Ti O O O Ba Ti O O O Ba Ti O O O Ba Ti O O", "substrate_atoms": 72, "positions_from_the_learned_potential_A": [[-2.13, 6.39, 6.66], [-4.26, 8.52, 6.62], [-4.26, 4.26, 9.6], [-2.13, 6.39, 9.62], [-2.13, 6.39, 12.62], [-4.26, 4.26, 12.62], [-4.26, 4.26, 15.64], [-2.13, 6.39, 15.64], [-2.08, 6.38, 18.71], [-4.24, 4.26, 18.55], [-0.01, 12.74, 21.41], [-2.07, 6.21, 22.06], [-2.13, 10.65, 6.66], [-4.26, 12.78, 6.62], [-4.26, 8.52, 9.6], [-2.13, 10.65, 9.62], [-2.13, 10.65, 12.62], [-4.26, 8.52, 12.62], [-4.26, 8.52, 15.64], [-2.13, 10.65, 15.64], [-2.18, 10.67, 18.69], [-4.22, 8.49, 18.63], [-4.19, 8.4, 21.68], [-2.24, 10.78, 21.65], [-6.39, 6.39, 6.66], [-8.52, 8.52, 6.62], [-4.26, 12.78, 9.6], [-6.39, 6.39, 9.62], [-2.13, 14.91, 12.62], [-4.26, 12.78, 12.62], [-4.26, 12.78, 15.64], [-2.13, 14.91, 15.64], [-2.14, 14.89, 18.58], [-4.33, 12.81, 18.67], [-4.37, 12.9, 21.83], [-2.08, 14.82, 21.4], [-6.39, 10.65, 6.66], [0.0, 4.26, 6.62], [-8.52, 8.52, 9.6], [-6.39, 10.65, 9.62], [-6.39, 10.65, 12.62], [0.0, 0.0, 12.62], [0.0, 0.0, 15.64], [-6.39, 10.65, 15.64], [-6.35, 10.64, 18.71], [-8.51, 8.52, 18.58], [-8.47, 8.5, 21.48], [-6.33, 10.5, 21.78], [2.13, 6.39, 6.66], [0.0, 8.52, 6.62], [0.0, 4.26, 9.6], [2.13, 6.39, 9.62], [2.13, 6.39, 12.62], [-0.0, 4.26, 12.62], [-0.0, 4.26, 15.64], [2.13, 6.39, 15.64], [2.08, 6.42, 18.74], [0.03, 4.26, 18.67], [0.03, 4.09, 21.73], [2.04, 6.63, 21.78], [-2.13, 2.13, 6.66], [-4.26, 4.26, 6.62], [0.0, 8.52, 9.6], [-2.13, 2.13, 9.62], [2.13, 10.65, 12.62], [-0.0, 8.52, 12.62], [-0.0, 8.52, 15.64], [2.13, 10.65, 15.64], [2.13, 10.63, 18.62], [-0.06, 8.54, 18.68], [-0.06, 8.72, 21.83], [-2.11, 2.13, 21.46], [-3.3, 8.59, 43.78], [-5.64, 9.01, 42.69], [-2.76, 7.5, 42.55], [-4.26, 6.23, 42.67], [-3.26, 8.5, 41.12], [-1.96, 5.89, 41.14], [-4.36, 6.44, 39.67], [-1.43, 4.83, 39.72], [-5.58, 8.89, 39.71], [-1.97, 5.93, 38.3], [-3.25, 8.48, 38.21], [-5.65, 8.99, 36.81], [-2.72, 7.36, 36.81], [-4.3, 6.32, 36.81], [-3.25, 8.48, 35.41], [-1.97, 5.93, 35.32], [-4.37, 6.44, 33.92], [-1.44, 4.81, 33.92], [-5.57, 8.88, 33.92], [-1.97, 5.93, 32.52], [-3.25, 8.48, 32.43], [-5.65, 8.99, 31.03], [-2.72, 7.36, 31.03], [-4.3, 6.32, 31.03], [-3.26, 8.48, 29.62], [-1.97, 5.94, 29.49], [-4.35, 6.43, 28.15], [-1.44, 4.82, 28.1], [-5.58, 8.9, 28.08], [-1.95, 5.84, 26.64], [-3.24, 8.44, 26.64], [-5.67, 9.05, 25.21], [-2.77, 7.45, 25.19], [-4.3, 6.2, 25.11], [-3.4, 8.59, 24.0], [-5.86, 13.7, 43.78], [0.32, 5.6, 42.69], [-5.32, 12.61, 42.55], [-6.81, 11.34, 42.67], [-5.82, 13.62, 41.12], [-4.51, 11.0, 41.14], [-6.92, 11.55, 39.67], [-3.99, 9.94, 39.72], [0.38, 5.48, 39.71], [-4.53, 11.04, 38.3], [-5.8, 13.59, 38.21], [0.32, 5.59, 36.81], [-5.27, 12.47, 36.81], [-6.85, 11.44, 36.81], [-5.8, 13.59, 35.41], [-4.53, 11.04, 35.32], [-6.93, 11.55, 33.92], [-4.0, 9.92, 33.92], [0.39, 5.47, 33.92], [-4.53, 11.04, 32.52], [-5.8, 13.59, 32.43], [0.32, 5.59, 31.03], [-5.27, 12.47, 31.03], [-6.85, 11.44, 31.03], [-5.81, 13.58, 29.62], [-4.53, 11.03, 29.49], [-6.92, 11.53, 28.21], [-3.95, 9.92, 28.13], [0.39, 5.46, 28.09], [-4.44, 11.01, 26.66], [-5.79, 13.65, 26.69], [0.38, 5.6, 25.14], [-5.25, 12.47, 25.43], [-6.83, 11.34, 25.43], [-5.67, 13.27, 23.95], [0.1, 10.29, 43.78], [-2.24, 10.71, 42.69], [0.65, 9.2, 42.55], [-0.85, 7.94, 42.67], [0.14, 10.21, 41.12], [1.45, 7.6, 41.14], [-0.95, 8.14, 39.67], [1.98, 6.53, 39.72], [-2.17, 10.59, 39.71], [1.44, 7.63, 38.3], [0.16, 10.19, 38.21], [-2.24, 10.7, 36.81], [0.69, 9.07, 36.81], [-0.89, 8.03, 36.81], [0.16, 10.19, 35.41], [1.44, 7.63, 35.32], [-0.96, 8.14, 33.92], [1.97, 6.51, 33.92], [-2.17, 10.58, 33.92], [1.44, 7.63, 32.52], [0.16, 10.19, 32.43], [-2.24, 10.7, 31.03], [0.69, 9.07, 31.03], [-0.89, 8.03, 31.03], [0.16, 10.16, 29.63], [1.42, 7.62, 29.52], [-0.97, 8.13, 28.15], [1.97, 6.52, 28.15], [-2.16, 10.56, 28.12], [1.42, 7.61, 26.7], [0.15, 10.21, 26.69], [-2.19, 10.69, 25.02], [0.69, 9.14, 25.35], [-0.86, 7.92, 25.13], [0.17, 10.13, 23.98], [-6.71, 6.88, 43.78], [-4.79, 15.83, 42.69], [-1.91, 14.32, 42.55], [-3.4, 13.05, 42.67], [-6.67, 6.8, 41.12], [-1.1, 12.71, 41.14], [-3.51, 13.25, 39.67], [-0.58, 11.65, 39.72], [-4.73, 15.7, 39.71], [-1.12, 12.74, 38.3], [-6.66, 6.78, 38.21], [-4.8, 15.81, 36.81], [-1.87, 14.18, 36.81], [-3.44, 13.14, 36.81], [-6.66, 6.78, 35.41], [-1.12, 12.74, 35.32], [-3.52, 13.25, 33.92], [-0.59, 11.62, 33.92], [-4.72, 15.7, 33.92], [-1.12, 12.74, 32.52], [-6.66, 6.78, 32.43], [-4.8, 15.81, 31.03], [-1.87, 14.18, 31.03], [-3.44, 13.14, 31.03], [-6.66, 6.78, 29.64], [-1.13, 12.74, 29.51], [-3.48, 13.24, 28.19], [-0.57, 11.65, 28.1], [-4.75, 15.69, 28.14], [-1.07, 12.69, 26.68], [-6.65, 6.75, 26.8], [-4.9, 15.73, 25.17], [-1.94, 14.36, 25.29], [-3.33, 13.05, 25.17], [-6.87, 7.05, 24.21], [-0.75, 3.48, 43.78], [-3.09, 3.9, 42.69], [-0.21, 2.39, 42.55], [2.56, 9.64, 42.67], [-0.71, 3.39, 41.12], [-7.92, 9.3, 41.14], [2.45, 9.84, 39.67], [-7.4, 8.24, 39.72], [-3.03, 3.78, 39.71], [-7.93, 9.33, 38.3], [-0.69, 3.37, 38.21], [-3.09, 3.88, 36.81], [-0.16, 2.25, 36.81], [2.52, 9.73, 36.81], [-0.69, 3.37, 35.41], [-7.93, 9.33, 35.32], [2.45, 9.85, 33.92], [-7.4, 8.21, 33.92], [-3.02, 3.77, 33.92], [-7.93, 9.33, 32.52], [-0.69, 3.37, 32.43], [-3.09, 3.88, 31.03], [-0.16, 2.25, 31.03], [2.52, 9.73, 31.03], [-0.69, 3.36, 29.64], [-7.94, 9.33, 29.51], [2.45, 9.83, 28.2], [-7.39, 8.2, 28.11], [-3.02, 3.76, 28.14], [-7.96, 9.24, 26.68], [-0.75, 3.35, 26.73], [-3.02, 3.87, 25.06], [-0.17, 2.33, 25.38], [2.57, 9.63, 25.19], [-0.57, 3.44, 24.06]], "relaxed_positions_A": [[-2.13, 6.39, 6.66], [-4.26, 8.52, 6.62], [-4.26, 4.26, 9.6], [-2.13, 6.39, 9.62], [-2.13, 6.39, 12.62], [-4.26, 4.26, 12.62], [-4.26, 4.26, 15.64], [-2.13, 6.39, 15.64], [-2.09, 6.38, 18.63], [-4.23, 4.26, 18.57], [-0.01, 12.73, 21.42], [-2.09, 6.16, 22.38], [-2.13, 10.65, 6.66], [-4.26, 12.78, 6.62], [-4.26, 8.52, 9.6], [-2.13, 10.65, 9.62], [-2.13, 10.65, 12.62], [-4.26, 8.52, 12.62], [-4.26, 8.52, 15.64], [-2.13, 10.65, 15.64], [-2.18, 10.67, 18.67], [-4.21, 8.48, 18.66], [-4.18, 8.39, 21.68], [-2.23, 10.79, 21.68], [-6.39, 6.39, 6.66], [-8.52, 8.52, 6.62], [-4.26, 12.78, 9.6], [-6.39, 6.39, 9.62], [-2.13, 14.91, 12.62], [-4.26, 12.78, 12.62], [-4.26, 12.78, 15.64], [-2.13, 14.91, 15.64], [-2.14, 14.89, 18.58], [-4.33, 12.8, 18.68], [-4.37, 12.9, 21.81], [-2.06, 14.8, 21.42], [-6.39, 10.65, 6.66], [0.0, 4.26, 6.62], [-8.52, 8.52, 9.6], [-6.39, 10.65, 9.62], [-6.39, 10.65, 12.62], [0.0, 0.0, 12.62], [0.0, 0.0, 15.64], [-6.39, 10.65, 15.64], [-6.35, 10.64, 18.69], [-8.51, 8.51, 18.59], [-8.46, 8.49, 21.47], [-6.32, 10.48, 21.81], [2.13, 6.39, 6.66], [0.0, 8.52, 6.62], [0.0, 4.26, 9.6], [2.13, 6.39, 9.62], [2.13, 6.39, 12.62], [0.0, 4.26, 12.62], [0.0, 4.26, 15.64], [2.13, 6.39, 15.64], [2.08, 6.42, 18.71], [0.02, 4.26, 18.69], [0.03, 4.08, 21.74], [2.02, 6.65, 21.81], [-2.13, 2.13, 6.66], [-4.26, 4.26, 6.62], [0.0, 8.52, 9.6], [-2.13, 2.13, 9.62], [2.13, 10.65, 12.62], [0.0, 8.52, 12.62], [0.0, 8.52, 15.64], [2.13, 10.65, 15.64], [2.13, 10.63, 18.6], [-0.07, 8.53, 18.71], [-0.05, 8.73, 21.84], [-2.1, 2.12, 21.45], [-3.29, 8.58, 43.78], [-5.63, 9.0, 42.68], [-2.75, 7.49, 42.54], [-4.24, 6.22, 42.66], [-3.25, 8.49, 41.11], [-1.95, 5.88, 41.13], [-4.35, 6.42, 39.66], [-1.42, 4.82, 39.71], [-5.57, 8.88, 39.7], [-1.96, 5.91, 38.29], [-3.24, 8.47, 38.2], [-5.64, 8.98, 36.8], [-2.71, 7.35, 36.8], [-4.29, 6.31, 36.8], [-3.24, 8.47, 35.4], [-1.96, 5.91, 35.31], [-4.36, 6.43, 33.91], [-1.43, 4.79, 33.91], [-5.56, 8.87, 33.91], [-1.96, 5.91, 32.51], [-3.24, 8.47, 32.42], [-5.64, 8.98, 31.02], [-2.71, 7.35, 31.02], [-4.29, 6.31, 31.02], [-3.25, 8.47, 29.62], [-1.96, 5.93, 29.5], [-4.34, 6.42, 28.12], [-1.43, 4.81, 28.09], [-5.58, 8.9, 28.09], [-1.94, 5.84, 26.64], [-3.24, 8.44, 26.63], [-5.67, 9.06, 25.21], [-2.77, 7.46, 25.14], [-4.32, 6.24, 25.13], [-3.42, 8.63, 24.0], [-5.85, 13.69, 43.78], [0.33, 5.59, 42.68], [-5.31, 12.6, 42.54], [-6.8, 11.33, 42.66], [-5.81, 13.6, 41.11], [-4.5, 10.99, 41.13], [-6.91, 11.54, 39.66], [-3.98, 9.93, 39.71], [0.39, 5.47, 39.7], [-4.52, 11.02, 38.29], [-5.79, 13.58, 38.2], [0.33, 5.57, 36.8], [-5.26, 12.46, 36.8], [-6.84, 11.42, 36.8], [-5.79, 13.58, 35.4], [-4.52, 11.02, 35.31], [-6.92, 11.54, 33.91], [-3.99, 9.91, 33.91], [0.4, 5.46, 33.91], [-4.52, 11.02, 32.51], [-5.79, 13.58, 32.42], [0.33, 5.57, 31.02], [-5.26, 12.46, 31.02], [-6.84, 11.42, 31.02], [-5.8, 13.57, 29.63], [-4.51, 11.02, 29.5], [-6.91, 11.53, 28.2], [-3.94, 9.91, 28.11], [0.39, 5.45, 28.1], [-4.43, 11.01, 26.67], [-5.79, 13.66, 26.69], [0.37, 5.61, 25.11], [-5.25, 12.48, 25.44], [-6.83, 11.35, 25.46], [-5.67, 13.26, 23.95], [0.11, 10.28, 43.78], [-2.23, 10.7, 42.68], [0.66, 9.19, 42.54], [-0.84, 7.92, 42.66], [0.16, 10.19, 41.11], [1.46, 7.58, 41.13], [-0.94, 8.13, 39.66], [1.99, 6.52, 39.71], [-2.16, 10.58, 39.7], [1.45, 7.62, 38.29], [0.17, 10.17, 38.2], [-2.23, 10.69, 36.8], [0.7, 9.05, 36.8], [-0.88, 8.01, 36.8], [0.17, 10.17, 35.4], [1.45, 7.62, 35.31], [-0.95, 8.13, 33.91], [1.98, 6.5, 33.91], [-2.16, 10.57, 33.91], [1.45, 7.62, 32.51], [0.17, 10.17, 32.42], [-2.23, 10.69, 31.02], [0.7, 9.05, 31.02], [-0.88, 8.01, 31.02], [0.17, 10.15, 29.64], [1.43, 7.61, 29.53], [-0.97, 8.12, 28.13], [1.98, 6.52, 28.14], [-2.15, 10.56, 28.14], [1.42, 7.61, 26.71], [0.16, 10.22, 26.7], [-2.19, 10.7, 25.02], [0.69, 9.17, 25.35], [-0.86, 7.96, 25.15], [0.17, 10.16, 23.99], [-6.7, 6.87, 43.78], [-4.78, 15.81, 42.68], [-1.9, 14.3, 42.54], [-3.39, 13.04, 42.66], [-6.66, 6.79, 41.11], [-1.09, 12.69, 41.13], [-3.5, 13.24, 39.66], [-0.57, 11.63, 39.71], [-4.72, 15.69, 39.7], [-1.11, 12.73, 38.29], [-6.65, 6.76, 38.2], [-4.79, 15.8, 36.8], [-1.86, 14.17, 36.8], [-3.43, 13.13, 36.8], [-6.65, 6.76, 35.4], [-1.11, 12.73, 35.31], [-3.51, 13.24, 33.91], [-0.58, 11.61, 33.91], [-4.71, 15.68, 33.91], [-1.11, 12.73, 32.51], [-6.65, 6.76, 32.42], [-4.79, 15.8, 31.02], [-1.86, 14.17, 31.02], [-3.43, 13.13, 31.02], [-6.65, 6.77, 29.65], [-1.12, 12.74, 29.51], [-3.48, 13.24, 28.18], [-0.56, 11.65, 28.09], [-4.75, 15.69, 28.16], [-1.06, 12.7, 26.69], [-6.65, 6.75, 26.81], [-4.93, 15.73, 25.13], [-1.95, 14.37, 25.29], [-3.33, 13.07, 25.18], [-6.88, 7.07, 24.22], [-0.74, 3.46, 43.78], [-3.08, 3.88, 42.68], [-0.2, 2.38, 42.54], [2.57, 9.63, 42.66], [-0.7, 3.38, 41.11], [-7.91, 9.29, 41.13], [2.46, 9.83, 39.66], [-7.39, 8.22, 39.71], [-3.02, 3.76, 39.7], [-7.92, 9.32, 38.29], [-0.68, 3.36, 38.2], [-3.08, 3.87, 36.8], [-0.15, 2.24, 36.8], [2.53, 9.72, 36.8], [-0.68, 3.36, 35.4], [-7.92, 9.32, 35.31], [2.46, 9.83, 33.91], [-7.39, 8.2, 33.91], [-3.01, 3.75, 33.91], [-7.92, 9.32, 32.51], [-0.68, 3.36, 32.42], [-3.08, 3.87, 31.02], [-0.15, 2.24, 31.02], [2.53, 9.72, 31.02], [-0.68, 3.35, 29.64], [-7.93, 9.33, 29.51], [2.46, 9.82, 28.19], [-7.39, 8.2, 28.11], [-3.02, 3.76, 28.16], [-7.96, 9.23, 26.68], [-0.74, 3.35, 26.75], [-3.01, 3.89, 25.02], [-0.16, 2.33, 25.39], [2.57, 9.64, 25.2], [-0.55, 3.44, 24.07]], "largest_force_eV_per_A": 0.055}, "notes_on_the_results": {"warnings": ["In the slab of BaTiO₃, the elements' potentials have shifted from the bulk's by amounts that differ by 0.36 eV, and their mean places its edges.", "BaTiO₃'s bare levels, and so the dipole, are those of its partly filled plane, and may be far from a real surface's. So may the line-up, where the crystals hardly bond."]}, "run_times": ["structure search with the learned potential PET-MAD and D3 (247 atoms): 485 s on 16 vCPUs (AMD EPYC).", "r²SCAN+rVV10 potentials and edges of a bulk crystal in our DFT code, 2 runs (2 to 5 atoms): 4 to 8 s each on 16 vCPUs (AMD EPYC, Intel Xeon).", "HSE06 band edges of a bulk crystal in our DFT code, 2 runs (2 to 5 atoms): 4 to 6 s each on 16 vCPUs (AMD EPYC).", "r²SCAN+rVV10 relaxation of a slab in our DFT code, 3 runs (72 to 247 atoms): 45 to 1,001 s each on 16 vCPUs (AMD EPYC).", "r²SCAN+rVV10 single point of a slab in our DFT code, 3 runs (72 to 247 atoms): 52 to 424 s each on 16 vCPUs (AMD EPYC, Intel Xeon)."]}